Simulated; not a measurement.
{"series": "Tensile strength of grain boundaries in CoAl (CsCl type): the misorientation of the (111) twin, on other planes through [1-10]", "what_changes": "the plane's inclination to (111)", "about": "These values are gathered from the members' own records, and the series may have further members that aren't given here. A pair of members is compared in the methods that have both. The methods disagree on it if two put it in opposite orders, each by more than any stated margin, and it's otherwise too close to tell if one is within that margin. Signs are counted likewise. A percentage is null where the mean size is within the margin. Agreement between methods doesn't show that they're right.", "quantities": [{"quantity": "the ideal tensile strength, in GPa", "methods_and_checks": ["Plane-wave PAW DFT in VASP 6.6.1 (our patched build, which its runs name), at 0 K, without vibrations or spin–orbit coupling. A periodic bicrystal is stretched along its boundaries' normal, with its width held at the bulk's and no shear strain, and its atoms are relaxed at each step. The strength is the highest normal stress on that path. r²SCAN, PBEsol and RPBE each have a path of their own, on their own lattice and with their own random shaking. The cell is too small for a crack or a dislocation to start locally, so this is an ideal strength, far above a real one. In our tests, other shaking and a finer k-mesh changed 15 strengths of six boundaries by a median 2%, but one by over 10% (Cu with Bi), and moved Cu's stresses before the peak by up to 9% of its strength, and Al's by about 5%. Merely rerunning an Ir boundary that rearranges changed its strength by up to 12%. Doubling the cell's narrow side lowered the strength of Mo's Σ5 (310) by 11%, and made the Σ3 (111) of Mo and W give way sooner too, but didn't change that of NiAl's Σ5 (310). A second code, our DFT code, with the unstretched cell's height and shear relaxed, gave seven r²SCAN strengths from 5% lower to 0.5% higher. Ideal strengths of grain boundaries have no lab check, as real ones fail from flaws at far lower stresses."], "members": [{"member": "0°, Σ3 (111)[1-10] symmetric tilt boundary"}, {"member": "90°, Σ3 (112)[1-10] symmetric tilt boundary"}]}, {"quantity": "its change from that of the perfect crystal, or of the weaker grain where they differ, in per cent", "methods_and_checks": ["Plane-wave PAW DFT in VASP 6.6.1 (our patched build, which its runs name), at 0 K, without vibrations or spin–orbit coupling. A periodic bicrystal is stretched along its boundaries' normal, with its width held at the bulk's and no shear strain, and its atoms are relaxed at each step. The strength is the highest normal stress on that path. r²SCAN, PBEsol and RPBE each have a path of their own, on their own lattice and with their own random shaking. The cell is too small for a crack or a dislocation to start locally, so this is an ideal strength, far above a real one. In our tests, other shaking and a finer k-mesh changed 15 strengths of six boundaries by a median 2%, but one by over 10% (Cu with Bi), and moved Cu's stresses before the peak by up to 9% of its strength, and Al's by about 5%. Merely rerunning an Ir boundary that rearranges changed its strength by up to 12%. Doubling the cell's narrow side lowered the strength of Mo's Σ5 (310) by 11%, and made the Σ3 (111) of Mo and W give way sooner too, but didn't change that of NiAl's Σ5 (310). A second code, our DFT code, with the unstretched cell's height and shear relaxed, gave seven r²SCAN strengths from 5% lower to 0.5% higher. Ideal strengths of grain boundaries have no lab check, as real ones fail from flaws at far lower stresses."], "members": [{"member": "0°, Σ3 (111)[1-10] symmetric tilt boundary"}, {"member": "90°, Σ3 (112)[1-10] symmetric tilt boundary"}]}]}